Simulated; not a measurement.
{"film": "amorphous In–W–Zn oxide (In:W:Zn = 3:1:2)", "defect": "one H in an oxygen vacancy", "series": "Single H atoms in oxygen vacancies in amorphous In–W–Zn oxide (In:W:Zn = 3:1:2), from site to site", "method": "Plane-wave PAW DFT in our DFT code, at the one k-point (¼, ¼, ¼) and at the film's own fixed lattice. r²SCAN found the structures, with the middle of a smooth cutoff at 330 eV in the searches and then at 540 eV. HSE06, DD-PBE0 and HISS are single points at those structures, at 510 eV. DD-PBE0 has 1/ε∞ = 0.254 of exact exchange, by the film's calculated ε∞, and HISS is a double range-separated hybrid. An even number of electrons was relaxed without spin, and then tested for a lower magnetic state in r²SCAN, but in the hybrids' single points only at saddles with a narrow gap, and where W has about a fifth or more of r²SCAN's highest filled level. \"HSE06, relaxed\" is no single point, but has each structure converged again in HSE06. At each charge DFT relaxed starting structures about the site, and for a full shell that stayed there a learned potential proposed more. The lowest form at the site was taken, which needn't be the lowest in the cell. Where hops were searched, it then settled, step by step, into any lower minimum that it reaches with its electrons kept, either over less than 0.2 eV or, if that minimum is no hop away, by a way no higher than its lowest hop. Values are for the settled form unless they say otherwise. No search was made for single electrons on one or two W ions, which r²SCAN may not hold. Only forms with the H on metal were searched, and a hydroxyl beside trapped electrons may lie lower, as one did by 1.1 eV in r²SCAN in a cell of amorphous SnO₂. Further electrons count as the defect's if a metal within 4.2 Å of the H has a good share of them, so their trap may be a new bond beside it. Some starts at −1 moved metals, an O or the H by 1 to 3 Å to make room for one, and how fast such a form arises is unknown. The learned potential followed up only the first round of those starts, and only where that gave a new or lower form. A hop moves an O or H by over 1.5 Å to another site, or changes what an H is bonded to. It keeps any trapped electrons at every minimum and saddle on its way, and in r²SCAN has a barrier back of at least 0.15 eV. Its barrier is r²SCAN's highest saddle over the start, with no zero-point energy or correction for images. Where it has several, those within 0.1 eV of that one were tested too, and some lower ones, as where its prefactor is large. Its rate adds the waiting time over any of them that lengthens the wait by a quarter or more in some method. An untested one may still be the slowest. A rate is along that one way, and counts no time in any minimum but the start. A hop's end may fall further. A single hop may be undone, so these aren't the activation energies of diffusion. Climbing-image nudged elastic bands (NEBs) ran towards the likeliest neighbouring minima. A saddle was sought at each hump, and any that converged was relaxed down both sides, until saddles, or NEBs with no hump, joined the two ends, or a few rounds had run. The lowest hops found are given, with each sort of end in turn. Rates are from harmonic transition-state theory with quantum modes and no thermal expansion, times Skodje and Truhlar's tunnelling factor for a parabolic barrier. A prefactor is one saddle's rate divided by exp(−barrier/kT), so it includes the zero-point energy, which the barrier leaves out. Every method's rate has r²SCAN's prefactor, in which any other mode within 15 cm⁻¹ of zero counts as 15. The modes are the whole cell's, at the lower cutoff. Structures and charges are r²SCAN's. A metal counts as bonded to O and to H within 2.65 and 2.45 Å for In, 2.55 and 2.25 Å for W and 2.5 and 2.25 Å for Zn. A bond to O is broken or made if it passes that by 0.15 Å on both sides. Coordinates are in Å from the O, the vacant site, the H or the middle of two H.", "film's_making": "The film is modelled by 6 cubic and periodic cells of 155 atoms, with no surface and no hydrogen of their own. They're fully oxidised (In at +3, W at +6, Zn at +2), so no cation dopes them, and they have no carriers. A learned potential cooled each from a melt, at 30 K/ps from 1,900 to 700 K, at no pressure. Its cations began mixed at random, and cells so small can't show whether they would separate. r²SCAN relaxed the cells to zero pressure, though a cube keeps a shear stress, mostly of 1 to 2 GPa, and aged them: it put a vacancy (neutral, and +2) or a proton at each O, or a hydride beside each metal atom, relaxed, undid that and relaxed again, and kept forms that were over 0.04 eV lower with no O–O or metal–metal bond. A wider search can still find lower ones. A sputtered or ALD film isn't made so, and its structure may differ.", "known_errors": "A random sample of defects was repeated, across some tens of amorphous oxides of In or Sn with various other cations. At the same structures, 55 r²SCAN barriers differed in VASP by 0.04 eV (root mean square; 5% of their mean). Against the RPA at the same structures, 227 barriers differed by 14% of their mean in r²SCAN, 8% in HSE06, 7% in DD-PBE0 and 18% in HISS (root mean squares). On average r²SCAN's were 7% lower, and HISS's 7% higher. The following tests are of the same methods in amorphous In–Ga–Zn oxides, and not in this film. At 34 sites r²SCAN's search was repeated with twice the effort and another seed. Of their 50 lowest barriers, 37 stayed within 0.05 eV. The rest moved by a median of 24%, and three several-fold, mostly as the defect began in another form. At the full cutoff and with opposite finite differences, 12 hops' r²SCAN prefactors moved by 0.08 of a decade (root mean square; 20%), but the harmonic approximation itself wasn't tested. Converged again in cells eight times as large, in r²SCAN at the lower cutoff, 61 barriers moved by 0.10 eV (root mean square; 12% of their mean), and most where the defect rearranges the film widely. Nine more had saddles whose filled level lay over r²SCAN's conduction edge or within 0.3 eV of it, and at least four of those ionised. Even with their electrons kept at the defect, the nine fell by 25% on average (17% in HSE06 at those structures), and two by over 75%.", "lab_check": "Nothing that this method gives for defects in this film has been checked against measurements. Against six measured amorphous oxides with Sn or Mg, HSE06's gaps were on average 31% too narrow, and HISS's and DD-PBE0's 12 and 15% off (root mean squares). What follows is of the same method in oxides of In, Ga and Zn alone. We found no measured barrier or rate that is known to be this defect's, so these values are unchecked. Models of films' anneals and transistors' drift that were built on like calculations have missed their tests against measurements.", "cell": {"atoms": "In30 W10 Zn20 O95", "side_Å": 12.64, "film's_density_g/cm³": 6.67}, "site": "cell 2, site 154 (In3), an O that was chosen at random, apart from its cell's others", "charges": [{"charge": "+1", "start": {"vacant_O_site_in_the_perfect_film": {"its_metals_(and_how_many_O_each_has)": "In at 2.04 Å (5 O), In at 2.05 Å (5 O), In at 2.18 Å (6 O)", "Bader_charge_e": -1.27, "electron's_potential_energy_over_the_mean_at_O_eV": 0.77}, "hydrogen_is": "H on metal", "hydrogen": [{"nearest_O_Å": 2.709, "its_metals": "In at 1.79 Å (4 O), In at 2.16 Å (4 O)", "Bader_charge_e": -0.42}]}, "search": "50 relaxations at neighbouring places, 25 NEBs and 23 saddles", "hops": [{"hop": "from H on metal to a hydroxyl", "saddles_on_the_way": 1, "H_moves_Å": [1.81], "film's_change": {"furthest_move": "W by 0.23 Å"}, "saddle": {"its_unstable_mode_moves_most": "H", "hydrogen": [{"nearest_O_Å": 1.279, "next_O_Å": 2.52, "between_those_O_Å": 2.66, "nearest_O's_metals": "W at 1.87 Å (6 O), In at 2.14 Å (5 O)", "Bader_charge_e": 0.14}], "atoms_within_3.5_Å_of_the_moving_H_xyz": "H 0.00 0.00 0.00; O 1.08 -0.30 0.61; In -1.06 0.26 -1.61; O 1.49 1.77 -1.01; W 2.49 0.90 0.34; In 0.43 -1.39 2.33; O -1.17 -0.18 2.71; O -1.75 -1.92 -1.64; In -2.00 1.52 1.89; O 0.07 -3.08 0.98; O 0.25 -0.13 -3.24; O -0.37 2.89 1.48; O 2.00 2.09 1.61; Zn -1.75 -2.84 0.15; O -0.80 2.46 -2.19", "imaginary_wavenumber_cm⁻¹": 1109}, "end": {"hydrogen_is": "a hydroxyl", "hydrogen": [{"nearest_O_Å": 0.995, "next_O_Å": 2.45, "between_those_O_Å": 2.66, "nearest_O's_metals": "W at 1.99 Å (6 O), In at 2.16 Å (5 O)", "Bader_charge_e": 0.51}], "trapped_electrons": {"of_the_highest_filled_level": "In with 4 O has 24% (and gains 0.81 e), In with 4 O has 7% (and gains 0.19 e)", "closest_of_those_metals": "In–In at 3.55 Å, against 3.93 in the perfect film"}}, "end_over_the_start_eV": {"r²SCAN": 0.85, "HSE06": 0.86, "DD-PBE0": 0.89, "HISS": 1.12, "HSE06, relaxed": 0.86}, "barrier_eV": {"r²SCAN": 1.08, "HSE06": 1.13, "DD-PBE0": 1.15, "HISS": 1.35, "HSE06, relaxed": 1.12}, "barrier's_range_across_methods": {"eV": 0.26, "percent_of_their_mean": 23}, "zero-point_change_eV": -0.06, "rates": {"100 °C": {"prefactor_THz": 140.0, "log10_of_the_rate_per_second": {"r²SCAN": -0.5, "HSE06": -1.1, "DD-PBE0": -1.4, "HISS": -4.0, "HSE06, relaxed": -1.0}, "range_in_decades": 3.6, "H's_rate_over_D's": 2.5}, "250 °C": {"prefactor_THz": 66.0, "log10_of_the_rate_per_second": {"r²SCAN": 3.4, "HSE06": 2.9, "DD-PBE0": 2.7, "HISS": 0.8, "HSE06, relaxed": 3.0}, "range_in_decades": 2.5, "H's_rate_over_D's": 1.9}, "400 °C": {"prefactor_THz": 48.0, "log10_of_the_rate_per_second": {"r²SCAN": 5.6, "HSE06": 5.2, "DD-PBE0": 5.0, "HISS": 3.6, "HSE06, relaxed": 5.3}, "range_in_decades": 2.0, "H's_rate_over_D's": 1.6}}}, {"hop": "from H on metal to a hydroxyl", "saddles_on_the_way": 1, "H_moves_Å": [2.46], "film's_change": {"furthest_move": "In by 0.39 Å"}, "saddle": {"its_unstable_mode_moves_most": "H", "hydrogen": [{"nearest_O_Å": 1.317, "next_O_Å": 2.6, "between_those_O_Å": 3.22, "nearest_O's_metals": "In at 2.05 Å (4 O), In at 2.24 Å (5 O), In at 2.45 Å (6 O)", "its_metals": "In at 2.02 Å (4 O), In at 2.26 Å (4 O)", "Bader_charge_e": 0.07}], "atoms_within_3.5_Å_of_the_moving_H_xyz": "H 0.00 0.00 0.00; O -0.91 0.74 0.61; In 1.06 -1.08 -1.33; In 0.18 0.15 2.25; O -0.86 -0.35 -2.43; Zn -0.35 1.86 -1.92; In -2.54 0.01 -1.06; O 1.45 1.08 -2.10; O 1.79 1.50 1.72; O -2.22 -2.03 -0.53; In 2.29 2.08 -0.49; O -2.17 2.06 -1.32; In -2.05 2.65 0.76", "imaginary_wavenumber_cm⁻¹": 1270}, "end": {"hydrogen_is": "a hydroxyl", "hydrogen": [{"nearest_O_Å": 0.97, "next_O_Å": 2.39, "between_those_O_Å": 2.63, "nearest_O's_metals": "In at 2.15 Å (5 O), In at 2.17 Å (4 O), In at 2.63 Å (6 O)", "Bader_charge_e": 0.51}], "trapped_electrons": {"of_the_highest_filled_level": "In with 4 O has 25% (and gains 0.68 e), In with 4 O has 15% (and gains 0.38 e)", "closest_of_those_metals": "In–In at 3.34 Å, against 3.93 in the perfect film"}}, "end_over_the_start_eV": {"r²SCAN": 0.73, "HSE06": 0.7, "DD-PBE0": 0.72, "HISS": 0.95, "HSE06, relaxed": 0.7}, "barrier_eV": {"r²SCAN": 1.32, "HSE06": 1.36, "DD-PBE0": 1.39, "HISS": 1.64, "HSE06, relaxed": 1.38}, "barrier's_range_across_methods": {"eV": 0.32, "percent_of_their_mean": 22}, "zero-point_change_eV": -0.06, "rates": {"100 °C": {"prefactor_THz": 390.0, "log10_of_the_rate_per_second": {"r²SCAN": -3.3, "HSE06": -3.8, "DD-PBE0": -4.1, "HISS": -7.5, "HSE06, relaxed": -4.0}, "range_in_decades": 4.3, "H's_rate_over_D's": 3.6}, "250 °C": {"prefactor_THz": 140.0, "log10_of_the_rate_per_second": {"r²SCAN": 1.4, "HSE06": 1.0, "DD-PBE0": 0.8, "HISS": -1.7, "HSE06, relaxed": 0.9}, "range_in_decades": 3.0, "H's_rate_over_D's": 2.1}, "400 °C": {"prefactor_THz": 94.0, "log10_of_the_rate_per_second": {"r²SCAN": 4.1, "HSE06": 3.8, "DD-PBE0": 3.6, "HISS": 1.7, "HSE06, relaxed": 3.7}, "range_in_decades": 2.4, "H's_rate_over_D's": 1.8}}}, {"hop": "H moves among the metals", "saddles_on_the_way": 1, "H_moves_Å": [2.75], "film's_change": {"furthest_move": "O by 1.13 Å", "move_over_0.5_Å": "2 O and 1 Zn", "bonds_broken": "3 In–O and 1 Zn–O", "bonds_made": "2 In–O and 1 Zn–O"}, "saddle": {"its_unstable_mode_moves_most": "H", "hydrogen": [{"nearest_O_Å": 2.533, "its_metals": "Zn at 1.74 Å (4 O), In at 2.27 Å (5 O)", "Bader_charge_e": -0.46}], "atoms_within_3.5_Å_of_the_moving_H_xyz": "H 0.00 0.00 0.00; Zn -0.38 -1.65 -0.41; In 1.58 -0.36 1.58; O -0.41 -0.81 -2.36; O 0.31 1.08 2.32; O 2.55 0.53 -0.06; O -2.29 -1.26 0.66; O 1.50 -2.25 0.39; In 0.17 1.22 -2.50; In -0.78 2.57 1.39; O -3.08 0.33 -1.24", "imaginary_wavenumber_cm⁻¹": 168}, "end": {"hydrogen_is": "H on metal", "hydrogen": [{"nearest_O_Å": 2.641, "its_metals": "Zn at 1.62 Å (3 O), In at 1.88 Å (4 O)", "Bader_charge_e": -0.41}]}, "end_over_the_start_eV": {"r²SCAN": 0.9, "HSE06": 0.86, "DD-PBE0": 0.86, "HISS": 0.85, "HSE06, relaxed": 0.86}, "barrier_eV": {"r²SCAN": 1.32, "HSE06": 1.38, "DD-PBE0": 1.39, "HISS": 1.52, "HSE06, relaxed": 1.37}, "barrier's_range_across_methods": {"eV": 0.19, "percent_of_their_mean": 14}, "zero-point_change_eV": -0.04, "rates": {"100 °C": {"prefactor_THz": 29.0, "log10_of_the_rate_per_second": {"r²SCAN": -4.4, "HSE06": -5.2, "DD-PBE0": -5.3, "HISS": -7.0, "HSE06, relaxed": -5.0}, "range_in_decades": 2.6, "H's_rate_over_D's": 1.3}, "250 °C": {"prefactor_THz": 25.0, "log10_of_the_rate_per_second": {"r²SCAN": 0.6, "HSE06": 0.1, "DD-PBE0": 0.0, "HISS": -1.2, "HSE06, relaxed": 0.2}, "range_in_decades": 1.9, "H's_rate_over_D's": 1.2}, "400 °C": {"prefactor_THz": 23.0, "log10_of_the_rate_per_second": {"r²SCAN": 3.4, "HSE06": 3.0, "DD-PBE0": 2.9, "HISS": 2.0, "HSE06, relaxed": 3.1}, "range_in_decades": 1.5, "H's_rate_over_D's": 1.2}}}]}], "note_on_the_runs": "A run of rough relaxations has up to four, with the time of all and the steps of the longest.", "run_times": ["rough r²SCAN relaxations of a search, in our DFT code, 18 runs (155 atoms): 539 to 1,817 s each on 4 vCPUs (AMD EPYC, AMD EPYC 9755, Intel Xeon).", "rough r²SCAN bands, with their saddles and descents, in our DFT code, 25 runs (155 atoms): 216 to 5,604 s each on 4 vCPUs (AMD EPYC, AMD EPYC 9755, Intel Xeon).", "r²SCAN saddle search and single point, in our DFT code, 3 runs (155 atoms): 307 to 754 s each on 8 vCPUs (AMD EPYC, Intel Xeon).", "single points in HSE06, DD-PBE0, HISS, with the search for lower states, in our DFT code, 6 runs (155 atoms): 42 to 59 s each on one H100.", "HSE06 saddle search and single point, in our DFT code, 3 runs (155 atoms): 37 to 48 s each on one H100.", "r²SCAN relaxation and single point, in our DFT code, 3 runs (155 atoms): 640 to 757 s each on 8 vCPUs (Intel Xeon).", "HSE06 relaxation and single point, in our DFT code, 3 runs (155 atoms): 26 to 35 s each on one H100.", "the whole cell's rough r²SCAN force constants, by finite differences, in our DFT code, 4 runs (155 atoms): 143 to 198 s each on one H100."]}